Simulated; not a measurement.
{"property": "local vibrational modes of a defect", "host": "monoclinic HfO₂", "formula": "HfO2", "defect": "In on a site of Hf paired with N on a site of O", "symbol": "In_Hf–N_O", "charge": "+1", "space_group_of_the_host": "P2_1/c", "series": ["Local modes of N on a site of O paired with another defect, in monoclinic HfO₂", "Local modes of In_Hf–N_O in monoclinic HfO₂, by charge", "Local modes of In_Hf–N_O(+1) across hosts"], "method": "Every value is calculated by DFT, and not measured, in the plane-wave PAW program VASP 6.6.1, and is in the meta-GGA r²SCAN unless it's under another method's name. The cell has 96 sites, on the lattice of r²SCAN in our DFT code, with one mean-value k-point, a cutoff of 500 eV and the PAW files Hf_sv_GW, In_d, N_GW_new and O_GW_new. Its charge has a uniform background, and its forces no correction for that. Each run began with a rough one in PBEsol, from neutral atoms, whose mismatch in charge can set off a BRMIX warning there. The form and spin that it starts from were the lowest at this charge in HSE06, in a search of many sites, shapes and spins in our DFT code, on an earlier build, in which this charge is stable for some Fermi levels. That leaves out states whose carrier spreads into the host's bands. Such a search misses a lower form in about 4% of cases. r²SCAN relaxed that start, and moved the light atom (N#1) by ±0.02 Å along three axes. The other force constants began as the perfect supercell's in r²SCAN, with guessed springs for new bonds. Those that a local mode needs were then calculated, by further moves along it, until at least 95% of it lay along calculated moves. That analysis is by our own code. To compare methods, the screened hybrid HSE06 and the GGAs PBEsol and RPBE were each set to relax the defect in that cell, and to move it there along the highest of those modes, up to three (only the highest of a degenerate set), allowing for a small change in their shape. All keep that one lattice. Each method's own would change its values. There is no dispersion term, spin–orbit coupling, temperature or zero-point expansion of the lattice.", "lab_check": "For modes of heavier atoms, r²SCAN passed a check against 45 measured lines in semiconductors, with none in an oxide. It found no mode for one. Its harmonic values of the rest were 2.0% off on average and 9% at worst, and its changes between defects in one host were 8% off, with the right sign in 269 of the 270 that were over 3%. HSE06 was about 2% off, and PBEsol and RPBE 3 to 4% too low. Over both H and heavier atoms, 45 isotope shifts were 4.6% off. Most of the measured lines were read in abstracts, reviews and tables, and no mode in a gap of the host's bands was among them.", "known_error": "In 95 defects in oxides, nitrides and other crystals with wide gaps, a cell of about twice this size changed local modes by 0.5% on average and 2.6% at most, but for one that relaxed otherwise. A 2×2×2 k-mesh changed those of about 120 defects by 0.2% on average and 3% at most. Harder PAW files at 950 eV changed 115 defects' modes by 0.5% on average and 7% at most. Moving every atom changed three defects' by at most 0.2%. A mode near a band's edge can count as local in one cell and not in another, and one can be missed if it's weakly localised, above all in a gap, or if it lies mostly on a displaced neighbour. Under 1,000 cm⁻¹ HSE06's values, which come from its forces, are now and then rough. ", "definitions": "A local mode here lies outside the perfect crystal's phonon bands (over 1% above their top, or in a gap and 2.5% clear of them), and has at least 30% of its kinetic energy on the light atoms and their neighbours. The defect's other atoms may have modes of their own, which are given apart, and only where they were calculated and lie over 2% above the bands. The point group is that of the atoms within about 3 Å of the defect, to 0.05 Å. Modes that it makes degenerate are given as one, at their mean, since the cell's shape and its k-points can split them, and can lower the point group too. Wavenumbers are harmonic unless they're called anharmonic, and are for each element's commonest isotope. Whether a mode shows in infrared absorption or Raman scattering isn't calculated. A light atom's force constants and own wavenumbers are with every other atom held, along its three principal axes, and aren't lines of a spectrum. Its quartiles are those of the wavenumbers among which its kinetic energy along that axis is shared once all atoms move. Inside the host's bands these are rough, since they rest mostly on the perfect crystal's force constants, and are no sharp lines. A small v is a vacancy.", "structure_in_r²SCAN": {"shape": "One N lies 0.92 Å from a 3-fold site of O, with 1 O at 1.41 Å and 2 Hf at 2.14 to 2.25 Å. One In lies on a 7-fold site of Hf, with 6 O at 2.08 to 2.32 Å. Those two atoms are 3.10 Å apart.", "point_group": "C1", "atoms_Å": {"N#1": "0.000 0.000 0.000", "O#2": "-0.162 0.450 1.322", "Hf#3": "-1.341 1.652 -0.239", "Hf#4": "1.840 -1.163 -0.555", "In#5": "-0.771 -0.756 -2.901"}, "largest_force_left_eV/Å": 0.004}, "electrons_in_r²SCAN": {"net_spin_μB": 1, "moments_in_the_atoms'_spheres_μB": {"N#1": 0.59, "O#2": 0.09}, "least_gap_within_one_spin_at_the_k_point_eV": 2.0, "energies_of_other_net_spins_above_it_unrelaxed_eV": {"3 μB": 4.27}}, "top_of_the_host's_phonon_bands_in_r²SCAN": "820 cm⁻¹, from the force constants of a perfect cell of 144 sites. Those lack the long-range field of the longest longitudinal optical waves, which may lie higher, or in a gap. Without that field a gap among the optical bands can also close, and a mode in it then isn't listed.", "local_modes": [{"r²SCAN_wavenumber_cm⁻¹": 963, "degeneracy": 1, "lies": "17% above the host's phonon bands", "motion": "It mainly stretches O#2–N#1.", "shares_of_its_kinetic_energy": {"N#1": 0.56, "O#2": 0.43}, "moves_for_a_longest_of_1": {"N#1": "0.23 -0.43 -0.87", "O#2": "-0.07 0.23 0.79"}, "changes_of_bonds_with_those_moves": {"N#1–O#2": 1.81, "N#1–Hf#3": 0.38, "N#1–Hf#4": -0.63}, "isotopes_in_r²SCAN": [{"change": "¹⁵N in place of ¹⁴N at N#1", "wavenumber_cm⁻¹": 945, "shift_cm⁻¹": -17.8}, {"change": "¹⁸O in place of ¹⁶O at O#2", "wavenumber_cm⁻¹": 939, "shift_cm⁻¹": -23.2}], "by_method_cm⁻¹": {"r²SCAN": 963, "HSE06": 1043, "PBEsol": 979, "RPBE": 946}, "methods'_range_as_%_of_their_mean": 9.9}], "light_atoms_in_r²SCAN": [{"atom": "N#1", "neighbours_Å": {"O#2": 1.406, "Hf#3": 2.141, "Hf#4": 2.246}, "principal_axes": [{"axis": "-0.39 0.57 0.73", "force_constant_eV/Å²": 29.8, "own_wavenumber_cm⁻¹": 761, "quartiles_cm⁻¹": [320, 960, 960]}, {"axis": "-0.67 0.36 -0.64", "force_constant_eV/Å²": 17.6, "own_wavenumber_cm⁻¹": 585, "quartiles_cm⁻¹": [470, 610, 650]}, {"axis": "0.63 0.74 -0.24", "force_constant_eV/Å²": 6.24, "own_wavenumber_cm⁻¹": 348, "quartiles_cm⁻¹": [290, 340, 380]}]}], "bonds_by_method_Å": {"N#1–O#2": {"r²SCAN": 1.406, "HSE06": 1.383, "PBEsol": 1.394, "RPBE": 1.411}}, "host_crystal": {"primitive_cell_Å": ["5.1136 0.0000 -0.0068", "0.0000 5.1816 0.0000", "-0.8647 0.0000 5.2237"], "supercell_matrices": {"96 sites": [[0, 0, -2], [2, 0, 1], [-1, -2, 0]]}}, "run_times": ["r²SCAN relaxation, force constants and local modes, in VASP, in the small cell (96 atoms): 4,356 s on 32 vCPUs (AMD EPYC).", "HSE06 relaxation and displacements, in VASP, in the small cell (96 atoms): 7,022 s on 32 vCPUs (Intel Xeon).", "PBEsol relaxation and displacements, in VASP, in the small cell (96 atoms): 1,339 s on 32 vCPUs (AMD EPYC).", "RPBE relaxation and displacements, in VASP, in the small cell (96 atoms): 1,878 s on 32 vCPUs (Intel Xeon).", "r²SCAN single point at another spin, in VASP, in the small cell (96 atoms): 172 s on 32 vCPUs (AMD EPYC)."]}